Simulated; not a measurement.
{"series": "Core-level shifts of Cd in zinc-blende GaP", "what_changes": "its site, its partner and the charge", "about": "These values are gathered from the members' own records, and the series may have further members that aren't given here. A pair of members is compared in the methods that have both. The methods disagree on it if two put it in opposite orders, each by more than any stated margin, and it's otherwise too close to tell if one is within that margin. Signs are counted likewise. A percentage is null where the mean size is within the margin. Agreement between methods doesn't show that they're right.", "quantities": [{"quantity": "its Cd 3d shift, against the line of Cd_Ga(-1) in the same crystal, in eV", "methods_and_checks": ["Each is a ΔSCF shift in VASP, with a whole core hole, on r²SCAN's structure in a cell of 216 sites, and is positive for a higher binding energy. A small v is a vacancy. This method missed its lab check: r²SCAN's shifts of hosts' atoms were a mean 56% off those measured for the same bonds at surfaces, at interfaces and in films, mostly too large at charged defects and too small at neutral ones, and its shifts of guests were 89% off. That of Si–H in silicon had the wrong sign, and no metal's line was checked. With one k-point, atoms that should be alike beside a deep defect in silicon can differ in their places and shifts, and the most shifted of them is the one given. This host has shown the same error."], "members": [{"member": "Cd_Ga–H_i(0)", "note": "The Cd has 1 H at 1.99 Å and 3 P at 2.44 Å.", "r²SCAN": 0.95, "HSE06": 0.96, "PBEsol": 0.87}, {"member": "Cd_Ga–N_P(-1)", "note": "The Cd has 1 N at 2.31 Å and 3 P at 2.53 Å.", "r²SCAN": 0.17, "HSE06": 0.18, "PBEsol": 0.13}, {"member": "Cd_Ga–O_P(-2)", "note": "The Cd has 1 O at 2.32 Å, 3 P at 2.57 to 2.72 Å and 1 Ga at 2.79 Å.", "r²SCAN": -0.4, "HSE06": -0.42, "PBEsol": -0.41}, {"member": "Cd_Ga–O_P(0)", "note": "The Cd has 3 P at 2.50 Å and 1 O at 2.59 Å.", "r²SCAN": 0.82, "HSE06": 0.85, "PBEsol": 0.72}, {"member": "Cd_Ga–S_P(0)", "note": "The Cd has 3 P at 2.48 Å and 1 S at 2.61 Å.", "r²SCAN": 0.59, "HSE06": 0.61, "PBEsol": 0.54}, {"member": "Cd_Ga–Si_Ga(0)", "note": "The Cd has 4 P at 2.49 to 2.53 Å.", "r²SCAN": 0.35, "HSE06": 0.35, "PBEsol": 0.33}, {"member": "Cd_Ga–Te_P(0)", "note": "The Cd has 3 P at 2.46 Å and 1 Te at 2.78 Å.", "r²SCAN": 0.55, "HSE06": 0.55, "PBEsol": 0.51}, {"member": "Cd_Ga–v_Ga(-2)", "note": "The Cd has 4 P at 2.50 to 2.76 Å.", "r²SCAN": 0.12, "HSE06": 0.15, "PBEsol": 0.04}, {"member": "Cd_Ga–v_P(+2)", "note": "The Cd has 3 P at 2.45 Å.", "r²SCAN": 1.48, "HSE06": 1.52, "PBEsol": 1.36}, {"member": "Cd_Ga–v_P(-2)", "note": "The Cd has 3 P at 2.59 to 2.74 Å and 3 Ga at 2.74 to 3.19 Å.", "r²SCAN": -0.08, "HSE06": -0.07, "PBEsol": -0.12}, {"member": "Cd_Ga–v_P(0)", "note": "The Cd has 3 P at 2.65 to 2.66 Å and 3 Ga at 3.12 to 3.28 Å.", "r²SCAN": 0.73, "HSE06": 0.75, "PBEsol": 0.6}], "agreement": {"margin": 0.1, "all methods": {"on_each_member's_sign": {"agree": 9, "disagree": 0, "too_close_to_tell": 2}, "on_each_pair's_order": {"agree": 50, "disagree": 0, "too_close_to_tell": 5}}, "HSE06 against r²SCAN": {"on_each_member's_sign": {"agree": 10, "disagree": 0, "too_close_to_tell": 1}, "on_each_pair's_order": {"agree": 52, "disagree": 0, "too_close_to_tell": 3}, "mean_difference": 0.0136, "mean_absolute_difference_as_percent_of_the_mean_size": 3.0, "mean_absolute_difference_in_changes_between_members_as_percent_of_their_mean_size": 3.2}, "PBEsol against r²SCAN": {"on_each_member's_sign": {"agree": 9, "disagree": 0, "too_close_to_tell": 2}, "on_each_pair's_order": {"agree": 50, "disagree": 0, "too_close_to_tell": 5}, "mean_difference": -0.0645, "mean_absolute_difference_as_percent_of_the_mean_size": 11.4, "mean_absolute_difference_in_changes_between_members_as_percent_of_their_mean_size": 7.7}}}]}